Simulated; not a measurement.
{"formula": "Sr5Ga9", "space_group": "Cmcm", "property": "orbital make-up of the electronic states", "method": {"name": "r²SCAN, with Löwdin's projections of the states", "program": "our DFT code", "known_error": "In our tests on 61 crystals, our DFT code and VASP agreed within 0.05 eV on a centre and 1 point on a share nine times in ten, but another choice of orbitals often changes a share by 10 to 60% of itself, and typically moves a centre by 0.1 eV, or by 0.3 for an early metal's d and 0.7 for a metal's p."}, "notes": ["Our DFT code projects the states on free atoms' orbitals, made orthogonal by Löwdin's method, and our own script averages over energy, so counts and shares are approximate.", "A shell's centre is the mean energy of the middle 80% of its filled states, over all its element's atoms, and its marks are the means around their 10% and 90% points. Its count includes its share of the bonds, so a formally empty shell has one too.", "Energies are from the Fermi level, and states are counted down to −17 eV. A shell may have gaps between its marks, so its centre is a mean and needn't be a level. Weight in a distant band can pull a mark far out, and the centre too.", "Densities of states are of both spins, and are converged to about 5%, except beside narrow peaks and in dips. Those at the Fermi level are averaged over about 0.1 eV, so beside a steep edge they take in its tail.", "The rest of the states lies in shells that aren't named, such as most elements' outer s, or in no orbital, as between the atoms. Most metals' empty p shells aren't projected on, so their neighbours' counts and shares take in part of that weight.", "The empty d shell of Sr is projected on for the shares, and not for the counts.", "The d shell of Sr is wide enough to take in part of the neighbours' states, so its weight at the Fermi level can be too high."], "values": {"filled_shells": {"Ga 4s": {"electrons_per_atom": 1.2, "centre_eV": -6.28, "lower_mark_eV": -8.7, "upper_mark_eV": -2.8}, "Ga 4p": {"electrons_per_atom": 2.5, "centre_eV": -2.38, "lower_mark_eV": -6.6, "upper_mark_eV": -0.6}}, "states_at_the_fermi_level_per_eV_per_atom": 0.23, "mean_states_per_eV_per_atom_in_ranges_from_the_fermi_level": {"−1.5 to 0 eV": 0.48, "−0.3 to 0 eV": 0.26, "0 to 0.3 eV": 0.18, "0 to 1.5 eV": 0.44}, "shares_at_the_fermi_level_percent": {"Ga 4p": 57, "Sr 4d": 32, "Ga 4s": 6, "the rest": 5}, "states_at_the_fermi_level_per_eV_per_atom_of_its_element": {"Sr 4d": 0.2, "Ga 4s": 0.022, "Ga 4p": 0.2}}, "structure": {"cell": {"a": 4.664, "b": 11.066, "c": 26.458}, "sites": [["Sr", "4c", 0, 0.1258, 0.25], ["Sr", "8f", 0, 0.1585, 0.6668], ["Sr", "8f", 0, 0.351, 0.5417], ["Ga", "4c", 0, 0.4243, 0.25], ["Ga", "8f", 0, 0.0467, 0.5476], ["Ga", "8f", 0, 0.1298, 0.1222], ["Ga", "8f", 0, 0.3642, 0.0848], ["Ga", "8f", 0, 0.4588, 0.6606]], "relaxed_in": "r²SCAN", "starting_structure": "a guess, made by putting other elements into another crystal's structure, and relaxing or resizing it with learned potentials"}, "ground_state": {"method": "r²SCAN", "program": "our DFT code", "energy_above_hull_meV_per_atom": 38, "magnetic_order": "none"}, "notes_on_the_results": {"notes": ["Within 1.5 eV of the Fermi level the density of states, per eV and atom and averaged over about 0.1 eV, is highest (0.73) at +0.95 eV. Within 1.5 eV of the Fermi level it is lowest (0.16) at +0.25 eV."]}, "run_times": {"this_property": ["Our DFT code, r²SCAN single point with density of states, 2 runs (28 atoms, 192 k-points, 675-point k-mesh for the density of states): 5.4 to 5.8 min each on 16 vCPUs (Intel Xeon).", "Of these, the runs added for the analysis of the shells (methods run: r²SCAN) used 86 vCPU-minutes.", "Of these, the runs added for the analysis of the Fermi level (methods run: r²SCAN) used 94 vCPU-minutes.", "A calculation may also rest on runs that weren't added for it."]}}